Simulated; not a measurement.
{"series": "The size of an interstitial B in crystals with a gap, at the charge +1", "what_changes": "the host", "about": "These values are gathered from the members' own records, and the series may have further members that aren't given here. A pair of members is compared in the methods that have both. The methods disagree on it if two put it in opposite orders, each by more than any stated margin, and it's otherwise too close to tell if one is within that margin. Signs are counted likewise. A percentage is null where the mean size is within the margin. Agreement between methods doesn't show that they're right.", "quantities": [{"quantity": "the relaxation volume with the Fermi level tied to the conduction band's edge, in Å³", "methods_and_checks": ["Plane-wave PAW DFT, from supercells' stresses, with each method on its own lattice. Against measurements, and as a share of their mean size, HSE06 missed the volumes of 12 dopants in Si, Ge, GaAs and diamond by 20% on average, the pressure shifts of 16 levels in Si, Ge, GaAs and InP by 19%, and the traceless dipoles of 6 defects in Si and diamond by 26%, with every clear sign right. Most of those levels' shifts are largely the band's own. No other host was checked, and so no oxide or nitride."], "members": [{"member": "4H-SiC", "HSE06": 2.9, "DD-r²SCAN": 3.1, "r²SCAN": 3.3}, {"member": "SiGe ordered as zinc blende", "HSE06": -2.9, "DD-r²SCAN": -2.5, "r²SCAN": -2.6}, {"member": "diamond", "HSE06": 11.7, "DD-r²SCAN": 11.8, "r²SCAN": 12.0}, {"member": "monoclinic HfO2", "HSE06": 4.7, "DD-r²SCAN": 5.7, "r²SCAN": 5.7}, {"member": "silicon", "HSE06": -6.1, "DD-r²SCAN": -6.1, "r²SCAN": -6.4}, {"member": "zinc-blende BN", "HSE06": 11.5, "DD-r²SCAN": 11.6, "r²SCAN": 11.9}, {"member": "α-quartz", "note": "This volume may depend on the supercell."}]}]}